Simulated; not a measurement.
{"series": "The ideal strength of wurtzite crystals in uniaxial strain normal to (0 0 0 1)", "what_changes": "the crystal", "about": "These values are gathered from the members' own records, and the series may have further members that aren't given here. A pair of members is compared in the methods that have both. The methods disagree on it if two put it in opposite orders, each by more than any stated margin, and it's otherwise too close to tell if one is within that margin. Signs are counted likewise. A percentage is null where the mean size is within the margin. Agreement between methods doesn't show that they're right.", "quantities": [{"quantity": "the peak stress, in GPa", "methods_and_checks": ["The ideal strength is the first peak of the true stress against the engineering strain, along a path that keeps the cell's periodicity and the symmetry that the load leaves. It is an upper bound for a crystal with no defects, and real ones usually fail far below it. Each functional followed its own path in VASP 6.6.1 (a patched build), but any value of HSE06's is an estimate from a single point. Values of this sort haven't been checked against measurements."], "members": [{"member": "wurtzite AlN", "r2SCAN": 41.2, "PBEsol": 39.6, "RPBE": 34.3, "HSE06": 41.1}, {"member": "wurtzite ZnO", "r2SCAN": 23.7, "PBEsol": 22.9, "RPBE": 15.7, "HSE06": 22.3}, {"member": "wurtzite GaN", "r2SCAN": 33.4, "PBEsol": 32.3, "RPBE": 25.4, "HSE06": 33.6}], "agreement": {"margin": 0.2, "all methods": {"on_each_member's_sign": {"agree": 3, "disagree": 0}, "on_each_pair's_order": {"agree": 3, "disagree": 0}}, "PBEsol against r2SCAN": {"on_each_member's_sign": {"agree": 3, "disagree": 0}, "on_each_pair's_order": {"agree": 3, "disagree": 0}, "mean_difference": -1.17, "mean_absolute_difference_as_percent_of_the_mean_size": 3.6, "mean_absolute_difference_in_changes_between_members_as_percent_of_their_mean_size": 4.6}, "RPBE against r2SCAN": {"on_each_member's_sign": {"agree": 3, "disagree": 0}, "on_each_pair's_order": {"agree": 3, "disagree": 0}, "mean_difference": -7.63, "mean_absolute_difference_as_percent_of_the_mean_size": 23.3, "mean_absolute_difference_in_changes_between_members_as_percent_of_their_mean_size": 6.3}, "HSE06 against r2SCAN": {"on_each_member's_sign": {"agree": 3, "disagree": 0}, "on_each_pair's_order": {"agree": 3, "disagree": 0}, "mean_difference": -0.433, "mean_absolute_difference_as_percent_of_the_mean_size": 1.7, "mean_absolute_difference_in_changes_between_members_as_percent_of_their_mean_size": 9.1}}}, {"quantity": "the strain at the peak, in per cent", "methods_and_checks": ["The ideal strength is the first peak of the true stress against the engineering strain, along a path that keeps the cell's periodicity and the symmetry that the load leaves. It is an upper bound for a crystal with no defects, and real ones usually fail far below it. Each functional followed its own path in VASP 6.6.1 (a patched build), but any value of HSE06's is an estimate from a single point. Values of this sort haven't been checked against measurements."], "members": [{"member": "wurtzite AlN", "r2SCAN": 15.0, "PBEsol": 15.9, "RPBE": 15.0}, {"member": "wurtzite ZnO", "r2SCAN": 13.5, "PBEsol": 13.4, "RPBE": 11.1}, {"member": "wurtzite GaN", "r2SCAN": 13.0, "PBEsol": 13.3, "RPBE": 12.0}], "agreement": {"margin": 2.0, "all methods": {"on_each_member's_sign": {"agree": 3, "disagree": 0}, "on_each_pair's_order": {"agree": 0, "disagree": 0, "too_close_to_tell": 3}}, "PBEsol against r2SCAN": {"on_each_member's_sign": {"agree": 3, "disagree": 0}, "on_each_pair's_order": {"agree": 0, "disagree": 0, "too_close_to_tell": 3}, "mean_difference": 0.367, "mean_absolute_difference_as_percent_of_the_mean_size": 3.1, "mean_absolute_difference_in_changes_between_members_as_percent_of_their_mean_size": null}, "RPBE against r2SCAN": {"on_each_member's_sign": {"agree": 3, "disagree": 0}, "on_each_pair's_order": {"agree": 0, "disagree": 0, "too_close_to_tell": 3}, "mean_difference": -1.13, "mean_absolute_difference_as_percent_of_the_mean_size": 8.2, "mean_absolute_difference_in_changes_between_members_as_percent_of_their_mean_size": null}}}]}